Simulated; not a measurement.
{"formula": "Y4Ir7Sn6", "space_group": "Im-3m", "property": "orbital make-up of the electronic states", "method": {"name": "r²SCAN, with Löwdin's projections of the states", "program": "our DFT code", "known_error": "In our tests on 61 crystals, our DFT code and VASP agreed within 0.05 eV on a centre and 1 point on a share nine times in ten, but another choice of orbitals often changes a share by 10 to 60% of itself, and typically moves a centre by 0.1 eV, or by 0.3 for an early metal's d and 0.7 for a metal's p."}, "notes": ["Our DFT code projects the states on free atoms' orbitals, made orthogonal by Löwdin's method, and our own script averages over energy, so counts and shares are approximate.", "A shell's centre is the mean energy of the middle 80% of its filled states, over all its element's atoms, and its marks are the means around their 10% and 90% points. Its count includes its share of the bonds, so a formally empty shell has one too.", "Energies are from the Fermi level, and states are counted down to −12 eV, or −17 for Y 4d, Sn 5s and Sn 5p. A shell may have gaps between its marks, so its centre is a mean and needn't be a level. Weight in a distant band can pull a mark far out, and the centre too.", "Densities of states are of both spins, and are converged to about 5%, except beside narrow peaks and in dips. Those at the Fermi level are averaged over about 0.1 eV, so beside a steep edge they take in its tail.", "The rest of the states lies in shells that aren't named, such as most elements' outer s, or in no orbital, as between the atoms. Most metals' empty p shells aren't projected on, so their neighbours' counts and shares take in part of that weight.", "The d shell of Y is wide enough to take in part of the neighbours' states, so its weight in the filled states and at the Fermi level can be too high.", "These states are calculated without spin–orbit coupling, which would split Ir 5d and Sn 5p."], "structure": {"cell": {"a": 8.73}, "sites": [["Y", "8c", 0.25, 0.25, 0.25], ["Ir", "2a", 0, 0, 0], ["Ir", "12d", 0.25, 0, 0.5], ["Sn", "12e", 0.3153, 0, 0]], "relaxed_in": "r²SCAN", "starting_structure": "a guess, made by putting other elements into a known structure and scaling its cell"}, "values": {"filled_shells": {"Y 4d": {"electrons_per_atom": 2.1, "centre_eV": -3.01, "lower_mark_eV": -7.1, "upper_mark_eV": -0.7}, "Ir 5d": {"electrons_per_atom": 8.1, "centre_eV": -2.6, "lower_mark_eV": -4.6, "upper_mark_eV": -1.0}, "Sn 5s": {"electrons_per_atom": 1.3, "centre_eV": -8.22, "lower_mark_eV": -10.0, "upper_mark_eV": -3.8}, "Sn 5p": {"electrons_per_atom": 2.8, "centre_eV": -3.45, "lower_mark_eV": -6.2, "upper_mark_eV": -0.9}}, "states_at_the_fermi_level_per_eV_per_atom": 0.33, "mean_states_per_eV_per_atom_in_ranges_from_the_fermi_level": {"−1.5 to 0 eV": 0.73, "−0.3 to 0 eV": 0.36, "0 to 0.3 eV": 0.31, "0 to 1.5 eV": 0.32}, "shares_at_the_fermi_level_percent": {"Ir 5d": 45, "Y 4d": 28, "Sn 5p": 15, "Sn 5s": 1, "the rest": 10}, "states_at_the_fermi_level_per_eV_per_atom_of_its_element": {"Y 4d": 0.4, "Ir 5d": 0.36, "Sn 5s": 0.011, "Sn 5p": 0.14}}, "ground_state": {"method": "r²SCAN", "program": "our DFT code", "energy_above_hull_meV_per_atom": 0, "magnetic_order": "none"}, "notes_on_the_results": {"notes": ["Within 1.5 eV of the Fermi level the density of states, per eV and atom and averaged over about 0.1 eV, is highest (1.52) at −1.15 eV. It stays above half of that from −1.83 to −0.93 eV, which reaches beyond those 1.5 eV. Within 1.5 eV of the Fermi level it is lowest (0.059) at +0.65 eV."]}, "run_times": {"this_property": ["Our DFT code, r²SCAN single point with density of states (17 atoms, 6×6×6 k-mesh, 11×11×11 k-mesh for the density of states): 34 s on 16 vCPUs (Intel Xeon)."]}}